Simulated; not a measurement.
{"formula": "Ba2SnTe2S2", "space_group": "P2_1/m", "property": "effective masses", "method": {"name": "r²SCAN+rVV10 without spin–orbit coupling or phonons, as the bare bands' conductivity masses, averaged over each edge's carriers at 300 K", "program": "The DFT code and BoltzTraP2 26.3.1", "known_error": "In our tests against HSE06 with spin–orbit coupling, r²SCAN's mean masses were 8% off for the electrons of 12 semiconductors and 13% off for the holes of nine, which were mostly too light."}, "notes": ["A carrier's mass is the harmonic mean over directions.", "The distance to the next band is the least at one k-point, among the states within 0.1 eV of the edge.", "Spin–orbit coupling on its heavy atoms can change the masses markedly.", "Coordinates of k are in the reciprocal axes of the conventional cell.", "The remaining notes are on the crystal's structure and ground state.", "Without spin–orbit coupling, a narrow gap in r²SCAN+rVV10 of a compound of Sb, Te, Hg or Tl can be too wide as well as too narrow."], "values": {"electron_mass_mₑ": 0.37, "electron_masses_by_direction_mₑ": {"at 2° from c": 0.16, "at 2° from the normal to the bc plane": 0.96, "along b": 1.2}, "electron_density_of_states_mass_mₑ": 0.55, "effective_density_of_conduction_states_at_300_K_per_cm3": 1e+19, "conduction_bottom_at": "zone-boundary point k = (0.5, 0, 0)", "distance_to_the_next_conduction_band_eV": 0.38, "hole_mass_mₑ": 0.61, "hole_masses_by_direction_mₑ": {"along b": 0.3, "at 4° from the normal to the ab plane": 1.2, "at 4° from a": 1.3}, "hole_density_of_states_mass_mₑ": 0.73, "effective_density_of_valence_states_at_300_K_per_cm3": 1.6e+19, "valence_top_at": "Γ", "distance_to_the_next_valence_band_eV": 0.45}, "structure": {"cell": {"a": 7.555, "b": 7.127, "c": 9.043, "beta": 107.29}, "sites": [["Ba", "2e", 0.1939, 0.25, 0.0459], ["Ba", "2e", 0.2152, 0.25, 0.5581], ["Sn", "2e", 0.7649, 0.25, 0.6876], ["Te", "2e", 0.5903, 0.25, 0.3791], ["Te", "2e", 0.6083, 0.25, 0.921], ["S", "4f", 0.0124, 0.0034, 0.2582]], "relaxed_in": "r²SCAN+rVV10", "starting_structure": "a guess, made by putting other elements into another crystal's structure, and relaxing or resizing it with learned potentials"}, "ground_state": {"method": "r²SCAN+rVV10", "program": "dft", "energy_above_hull_meV_per_atom": 0, "magnetic_order": "none"}, "run_times": {"this_property": ["r²SCAN+rVV10 single point with band energies, 6 runs (14 atoms, 24 k-points): from 10 s (bands at 39 k-points) to 33 s (bands at 320 k-points) on 16 vCPUs (AMD EPYC), summing to 2.5 min.", "BoltzTraP2, band interpolation and Boltzmann transport (14 atoms, 4 bands, 730 irreducible k-points): 16 s on 4 vCPUs (Intel Xeon).", "Together these used 41 vCPU-minutes."]}}